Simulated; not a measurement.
{"series": "Single impacts of Ar at 25 eV on TiN(100), along the normal, aimed at point 1 of an evenly scattered sequence", "what_changes": "the surface's ending or coverage, and with it the atoms at the aim", "about": "These values are gathered from the members' own records, and the series may have further members that aren't given here. A pair of members is compared in the methods that have both. The methods disagree on it if two put it in opposite orders, each by more than any stated margin, and it's otherwise too close to tell if one is within that margin. Signs are counted likewise. A percentage is null where the mean size is within the margin. Agreement between methods doesn't show that they're right.", "quantities": [{"quantity": "the share of its energy that the projectile takes away, in %", "methods_and_checks": ["Each value is from one trajectory of a neutral atom into a slab at rest, by Born–Oppenheimer dynamics in VASP in the functional that is named. It hasn't been checked against measurements. The periodic cells are small, which can change what leaves and the damage. Such cells were tested against much larger ones with Ar, on a learned potential. Where either cell lost an atom off its top, both lost as many in about 70%. The counts of broken bonds differed by 28% of their mean. Bonds are judged by distance."], "members": [{"member": "bare TiN(100)", "note": "In r²SCAN: The Ar is reflected, and keeps 3.09 eV (12.3% of its energy). Nothing else leaves within 302 fs. No bond is left broken or new.", "r²SCAN": 12.3}, {"member": "bare TiN(100), after 2.8 exchanges per nm² of N for 3 Cl", "note": "In r²SCAN: The Ar is reflected, and keeps 3.26 eV (13.1% of its energy). Nothing else leaves within 531 fs. No bond is left broken or new.", "r²SCAN": 13.1}, {"member": "bare TiN(100), after 5.6 exchanges per nm² of N for 3 F", "note": "In r²SCAN: The Ar is reflected, and keeps 1.34 eV (5.4% of its energy). Nothing else leaves within 373 fs. Once relaxed, atoms of the slab that have moved by over 1 Å: 1 F (it began 0.7 Å above the host's top). The furthest move is 2.13 Å. Bonds between its remaining atoms that are broken: none. New ones: none. That is only a rearrangement, within 0.2 eV of the untouched slab's energy.", "r²SCAN": 5.4}, {"member": "bare TiN(100), after 5.6 exchanges per nm² of N for O", "note": "In r²SCAN: The Ar is reflected, and keeps 4.11 eV (16.4% of its energy). Nothing else leaves within 258 fs. Once relaxed, atoms of the slab that have moved by over 1 Å: 2 O (the deepest began level with the host's top), of which 1 took a like atom's place. The furthest move is 2.99 Å. Bonds between its remaining atoms that are broken: 7 Ti–O. New ones: 3 Ti–O (2.17 to 2.19 Å).", "r²SCAN": 16.4}, {"member": "bare TiN(100), after 8.4 exchanges per nm² of N for 3 F", "note": "In r²SCAN: The Ar hasn't left by the end, when it's 1.1 Å beneath the host's top, with 1.7 eV of kinetic energy. It's going up, with 0.6 eV along the normal. Nothing leaves within 205 fs. The computing time ran out before the impact was over, so the slab wasn't relaxed. The run in r²SCAN was stopped early, at 205 fs. Its own record lists a doubt."}, {"member": "bare TiN(100), after adding 8.4 Cl per nm²", "note": "In r²SCAN: The Ar is reflected, and keeps 2.54 eV (10.2% of its energy). Nothing else leaves within 257 fs. Once relaxed, atoms of the slab that have moved by over 1 Å: 2 Cl (the deepest began 2.2 Å above the host's top). The furthest move is 2.24 Å. Bonds between its remaining atoms that are broken: 2 Ti–Cl. New ones: 2 Ti–Cl (2.23 to 2.25 Å).", "r²SCAN": 10.2}, {"member": "bare TiN(100), after adding 8.4 O per nm²", "note": "In r²SCAN: The Ar is reflected, and keeps 1.32 eV (5.3% of its energy). Nothing else leaves within 393 fs. Once relaxed, atoms of the slab that have moved by over 1 Å: 2 N (the deepest began 2.0 Å beneath the host's top), of which 1 took a like atom's place. The furthest move is 2.98 Å. Bonds between its remaining atoms that are broken: 3 Ti–N. New ones: 3 Ti–N and 1 N–N (1.42 to 2.10 Å).", "r²SCAN": 5.3}, {"member": "bare TiN(100), after 11.2 exchanges per nm² of N for 2 O", "note": "In r²SCAN: The Ar is reflected, and keeps 2.71 eV (10.8% of its energy). Nothing else leaves within 325 fs. No bond is left broken or new.", "r²SCAN": 10.8}, {"member": "bare TiN(100), after adding 22.4 F per nm² (half of it buried)", "note": "In r²SCAN: The Ar is reflected, and keeps 1.81 eV (7.3% of its energy). Nothing else leaves within 259 fs. Once relaxed, atoms of the slab that have moved by over 1 Å: 2 F (the deepest began 1.7 Å above the host's top). The furthest move is 3.45 Å. Bonds between its remaining atoms that are broken: 1 Ti–F. New ones: 3 Ti–F (1.93 to 2.45 Å). Its own record lists a doubt.", "r²SCAN": 7.3}, {"member": "bare TiN(100), after adding 22.4 O per nm² (which has made a sheet of oxide over buried N₂)", "note": "In r²SCAN: The Ar is reflected, and keeps 1.70 eV (6.8% of its energy). Nothing else leaves within 318 fs. Once relaxed, atoms of the slab that have moved by over 1 Å: 1 Ti (it began 1.1 Å beneath the host's top). The furthest move is 2.51 Å. Bonds between its remaining atoms that are broken: 3 Ti–O and 2 Ti–N. New ones: 5 Ti–N and 1 Ti–O (2.05 to 2.76 Å). That is only a rearrangement, within 0.2 eV of the untouched slab's energy.", "r²SCAN": 6.8}]}, {"quantity": "the projectile's greatest depth beneath the top layer of Ti atoms, in Å", "methods_and_checks": ["Each value is from one trajectory of a neutral atom into a slab at rest, by Born–Oppenheimer dynamics in VASP in the functional that is named. It hasn't been checked against measurements. That layer's height is the one above which the slab at rest has about one such atom per 30 Å²."], "members": [{"member": "bare TiN(100)", "note": "Its highest Ti, which is bonded to 5 N, lies 0.0 Å above that layer, and its highest atom of any kind 0.2 Å.", "r²SCAN": -0.84}, {"member": "bare TiN(100), after 2.8 exchanges per nm² of N for 3 Cl", "note": "Its highest Ti, which is bonded to 4 Cl and 1 N, lies 2.1 Å above that layer, and its highest atom of any kind 2.6 Å.", "r²SCAN": -0.2}, {"member": "bare TiN(100), after 5.6 exchanges per nm² of N for 3 F", "note": "Its highest Ti, which is bonded to 1 N and 4 F, lies 1.9 Å above that layer, and its highest atom of any kind 2.7 Å.", "r²SCAN": -0.75}, {"member": "bare TiN(100), after 5.6 exchanges per nm² of N for O", "note": "Its highest Ti, which is bonded to 3 N and 2 O, lies 0.0 Å above that layer, and its highest atom of any kind 0.2 Å.", "r²SCAN": -0.53}, {"member": "bare TiN(100), after 8.4 exchanges per nm² of N for 3 F", "note": "In r²SCAN it was still inside the slab, and might yet have gone deeper. Its highest Ti, which is bonded to 5 F, lies 1.3 Å above that layer, and its highest atom of any kind 2.6 Å. The run in r²SCAN was stopped early, at 205 fs. Its own record lists a doubt.", "r²SCAN": 0.95}, {"member": "bare TiN(100), after adding 8.4 Cl per nm²", "note": "Its highest Ti, which is bonded to 1 Cl and 5 N, lies 0.0 Å above that layer, and its highest atom of any kind 2.2 Å.", "r²SCAN": -0.93}, {"member": "bare TiN(100), after adding 8.4 O per nm²", "note": "Its highest Ti, which is bonded to 1 N and 4 O, lies 0.8 Å above that layer, and its highest atom of any kind 1.0 Å.", "r²SCAN": 0.29}, {"member": "bare TiN(100), after 11.2 exchanges per nm² of N for 2 O", "note": "Its highest Ti, which is bonded to 5 O, lies 0.0 Å above that layer, and its highest atom of any kind 0.4 Å.", "r²SCAN": -0.55}, {"member": "bare TiN(100), after adding 22.4 F per nm² (half of it buried)", "note": "Its highest Ti, which is bonded to 5 N and 1 F, lies 0.0 Å above that layer, and its highest atom of any kind 1.8 Å. Its own record lists a doubt.", "r²SCAN": -0.91}, {"member": "bare TiN(100), after adding 22.4 O per nm² (which has made a sheet of oxide over buried N₂)", "note": "Its highest Ti, which is bonded to 2 N and 4 O, lies 0.0 Å above that layer, and its highest atom of any kind 1.0 Å.", "r²SCAN": -0.07}]}, {"quantity": "the greatest kinetic energy of any of the slab's atoms, in eV", "methods_and_checks": ["Each value is from one trajectory of a neutral atom into a slab at rest, by Born–Oppenheimer dynamics in VASP in the functional that is named. It hasn't been checked against measurements."], "members": [{"member": "bare TiN(100)", "r²SCAN": 6.97}, {"member": "bare TiN(100), after 2.8 exchanges per nm² of N for 3 Cl", "r²SCAN": 3.79}, {"member": "bare TiN(100), after 5.6 exchanges per nm² of N for 3 F", "r²SCAN": 4.17}, {"member": "bare TiN(100), after 5.6 exchanges per nm² of N for O", "r²SCAN": 5.08}, {"member": "bare TiN(100), after 8.4 exchanges per nm² of N for 3 F", "note": "The run in r²SCAN was stopped early, at 205 fs. Its own record lists a doubt.", "r²SCAN": 5.68}, {"member": "bare TiN(100), after adding 8.4 Cl per nm²", "r²SCAN": 5.5}, {"member": "bare TiN(100), after adding 8.4 O per nm²", "r²SCAN": 7.85}, {"member": "bare TiN(100), after 11.2 exchanges per nm² of N for 2 O", "r²SCAN": 8.46}, {"member": "bare TiN(100), after adding 22.4 F per nm² (half of it buried)", "note": "Its own record lists a doubt.", "r²SCAN": 7.19}, {"member": "bare TiN(100), after adding 22.4 O per nm² (which has made a sheet of oxide over buried N₂)", "r²SCAN": 6.8}]}, {"quantity": "the potential energy at the step with the greatest force on the projectile, in eV", "methods_and_checks": ["Single points in VASP on structures from one r²SCAN trajectory for each member, counted from the slab at rest and the projectile far away. All the methods share those structures, and what an impact leaves is partly chance, so their agreement doesn't make a jump between members a trend. No such energy has been checked against a measurement."], "members": [{"member": "bare TiN(100)", "r²SCAN": 13.83, "r²SCAN+rVV10": 13.61, "PBEsol": 12.86, "RPBE": 14.45}, {"member": "bare TiN(100), after 2.8 exchanges per nm² of N for 3 Cl", "r²SCAN": 12.46, "r²SCAN+rVV10": 12.18, "PBEsol": 11.24, "RPBE": 13.21}, {"member": "bare TiN(100), after 5.6 exchanges per nm² of N for 3 F", "r²SCAN": 10.82, "r²SCAN+rVV10": 10.55, "PBEsol": 10.03, "RPBE": 11.82}, {"member": "bare TiN(100), after 5.6 exchanges per nm² of N for O", "r²SCAN": 12.14, "r²SCAN+rVV10": 11.9, "PBEsol": 11.28, "RPBE": 13.0}, {"member": "bare TiN(100), after 8.4 exchanges per nm² of N for 3 F", "note": "The run in r²SCAN was stopped early, at 205 fs. Its own record lists a doubt.", "r²SCAN": 6.63, "r²SCAN+rVV10": 6.45, "PBEsol": 6.19, "RPBE": 7.31}, {"member": "bare TiN(100), after adding 8.4 Cl per nm²", "r²SCAN": 12.78, "r²SCAN+rVV10": 12.49, "PBEsol": 11.6, "RPBE": 13.71}, {"member": "bare TiN(100), after adding 8.4 O per nm²", "r²SCAN": 14.59, "r²SCAN+rVV10": 14.35, "PBEsol": 13.59, "RPBE": 15.36}, {"member": "bare TiN(100), after 11.2 exchanges per nm² of N for 2 O", "r²SCAN": 13.29, "r²SCAN+rVV10": 13.08, "PBEsol": 12.48, "RPBE": 14.07}, {"member": "bare TiN(100), after adding 22.4 F per nm² (half of it buried)", "note": "Its own record lists a doubt.", "r²SCAN": 6.32, "r²SCAN+rVV10": 6.15, "PBEsol": 5.88, "RPBE": 6.85}, {"member": "bare TiN(100), after adding 22.4 O per nm² (which has made a sheet of oxide over buried N₂)", "r²SCAN": 13.08, "r²SCAN+rVV10": 12.84, "PBEsol": 12.18, "RPBE": 13.83}], "agreement": {"margin": 0.2, "all methods": {"on_each_member's_sign": {"agree": 10, "disagree": 0}, "on_each_pair's_order": {"agree": 43, "disagree": 0, "too_close_to_tell": 2}}, "r²SCAN+rVV10 against r²SCAN": {"on_each_member's_sign": {"agree": 10, "disagree": 0}, "on_each_pair's_order": {"agree": 45, "disagree": 0}, "mean_difference": -0.234, "mean_absolute_difference_as_percent_of_the_mean_size": 2.0, "mean_absolute_difference_in_changes_between_members_as_percent_of_their_mean_size": 1.5}, "PBEsol against r²SCAN": {"on_each_member's_sign": {"agree": 10, "disagree": 0}, "on_each_pair's_order": {"agree": 44, "disagree": 0, "too_close_to_tell": 1}, "mean_difference": -0.861, "mean_absolute_difference_as_percent_of_the_mean_size": 7.4, "mean_absolute_difference_in_changes_between_members_as_percent_of_their_mean_size": 9.8}, "RPBE against r²SCAN": {"on_each_member's_sign": {"agree": 10, "disagree": 0}, "on_each_pair's_order": {"agree": 44, "disagree": 0, "too_close_to_tell": 1}, "mean_difference": 0.767, "mean_absolute_difference_as_percent_of_the_mean_size": 6.6, "mean_absolute_difference_in_changes_between_members_as_percent_of_their_mean_size": 5.3}}}, {"quantity": "the lasting energy of the relaxed slab and of all that left it, in eV", "methods_and_checks": ["Single points in VASP on structures from one r²SCAN trajectory for each member, counted from the slab at rest and the projectile far away. All the methods share those structures, and what an impact leaves is partly chance, so their agreement doesn't make a jump between members a trend. No such energy has been checked against a measurement. The periodic cells are small, which can change what leaves and the damage. Such cells were tested against much larger ones with Ar, on a learned potential. Where either cell lost an atom off its top, both lost as many in about 70%. The counts of broken bonds differed by 28% of their mean. Bonds are judged by distance."], "members": [{"member": "bare TiN(100)", "note": "No bond is left broken or new."}, {"member": "bare TiN(100), after 2.8 exchanges per nm² of N for 3 Cl", "note": "No bond is left broken or new."}, {"member": "bare TiN(100), after 5.6 exchanges per nm² of N for 3 F", "note": "One k-point couples the damage to its periodic images, so each method's value includes -0.03 eV, by which a shifted 2×2 mesh changes r²SCAN's on the same structures.", "r²SCAN": 0.15, "r²SCAN+rVV10": 0.22, "PBEsol": 0.11, "RPBE": 0.01}, {"member": "bare TiN(100), after 5.6 exchanges per nm² of N for O", "note": "One k-point couples the damage to its periodic images, so each method's value includes +0.19 eV, by which a shifted 2×2 mesh changes r²SCAN's on the same structures.", "r²SCAN": 1.8, "r²SCAN+rVV10": 1.89, "PBEsol": 2.02, "RPBE": 1.42}, {"member": "bare TiN(100), after 8.4 exchanges per nm² of N for 3 F", "note": "The computing time ran out before the impact was over, so the slab wasn't relaxed. The run in r²SCAN was stopped early, at 205 fs. Its own record lists a doubt."}, {"member": "bare TiN(100), after adding 8.4 Cl per nm²", "note": "One k-point couples the damage to its periodic images, so each method's value includes -0.01 eV, by which a shifted 2×2 mesh changes r²SCAN's on the same structures.", "r²SCAN": 0.91, "r²SCAN+rVV10": 0.89, "PBEsol": 0.77, "RPBE": 1.0}, {"member": "bare TiN(100), after adding 8.4 O per nm²", "note": "One k-point couples the damage to its periodic images, so each method's value includes +0.01 eV, by which a shifted 2×2 mesh changes r²SCAN's on the same structures.", "r²SCAN": 3.19, "r²SCAN+rVV10": 3.23, "PBEsol": 2.58, "RPBE": 2.7}, {"member": "bare TiN(100), after 11.2 exchanges per nm² of N for 2 O", "note": "No bond is left broken or new."}, {"member": "bare TiN(100), after adding 22.4 F per nm² (half of it buried)", "note": "One k-point couples the damage to its periodic images, so each method's value includes -0.06 eV, by which a shifted 2×2 mesh changes r²SCAN's on the same structures. Its own record lists a doubt.", "r²SCAN": 1.46, "r²SCAN+rVV10": 1.42, "PBEsol": 1.47, "RPBE": 2.07}, {"member": "bare TiN(100), after adding 22.4 O per nm² (which has made a sheet of oxide over buried N₂)", "note": "One k-point couples the damage to its periodic images, so each method's value includes -0.14 eV, by which a shifted 2×2 mesh changes r²SCAN's on the same structures.", "r²SCAN": -0.2, "r²SCAN+rVV10": -0.03, "PBEsol": 0.22, "RPBE": -1.1}], "agreement": {"margin": 0.3, "all methods": {"on_each_member's_sign": {"agree": 4, "disagree": 0, "too_close_to_tell": 2}, "on_each_pair's_order": {"agree": 13, "disagree": 1, "too_close_to_tell": 1}}, "r²SCAN+rVV10 against r²SCAN": {"on_each_member's_sign": {"agree": 4, "disagree": 0, "too_close_to_tell": 2}, "on_each_pair's_order": {"agree": 14, "disagree": 0, "too_close_to_tell": 1}, "mean_difference": 0.0517, "mean_absolute_difference_as_percent_of_the_mean_size": 5.6, "mean_absolute_difference_in_changes_between_members_as_percent_of_their_mean_size": 6.3}, "PBEsol against r²SCAN": {"on_each_member's_sign": {"agree": 4, "disagree": 0, "too_close_to_tell": 2}, "on_each_pair's_order": {"agree": 14, "disagree": 0, "too_close_to_tell": 1}, "mean_difference": -0.0233, "mean_absolute_difference_as_percent_of_the_mean_size": 18.7, "mean_absolute_difference_in_changes_between_members_as_percent_of_their_mean_size": 28.0}, "RPBE against r²SCAN": {"on_each_member's_sign": {"agree": 4, "disagree": 0, "too_close_to_tell": 2}, "on_each_pair's_order": {"agree": 14, "disagree": 1}, "mean_difference": -0.202, "mean_absolute_difference_as_percent_of_the_mean_size": 33.9, "mean_absolute_difference_in_changes_between_members_as_percent_of_their_mean_size": 42.4}}}]}